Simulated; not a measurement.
{"reaction": "HfCpCl3 + SiF(OSiH3)3 → HfCpCl2F + SiCl(OSiH3)3", "site": "SiF(OSiH3)3 stands for a fluoride. The surface is silica.", "what": "Exchange. It breaks Hf–Cl and Si–F, and makes Hf–F and Si–Cl.", "abbreviations": {"Cp": "cyclopentadienyl, C5H5"}, "about": "In area-selective deposition, unwanted growth often starts at a few sites or flaws of the surface that should stay bare. This is one first reaction at such a site, of a precursor, a fragment of one, an inhibitor, a co-reactant or a by-product. The second reactant is a small molecule that stands for one site of a surface, and its other groups only cap the bonds that would go on into the solid. It's free in the gas, so it lacks the solid's stiffness, crowding and neighbouring sites, and a cap that bends round and binds can set a value or a trend. Each molecule is taken as a monomer, though some dimerise, as many of Al's do. The entropies and rates are those of two free molecules, so they don't give a chance of sticking to a surface. The reaction was listed by rule, so the same pair may react faster in another way, and its molecules may never have been made. A complex may be held by a cap, and needn't be the lowest. Formulas show which atoms were joined at the start, and no multiple bonds.", "method": {"program": "PySCF 2.15.1, in Gaussian basis sets with density fitting. Elements beyond Kr have scalar-relativistic core potentials, and lighter ones no relativity.", "search": "The learned potential OrbMol-v2 searched each molecule's shapes, conformers and spins. It sought the path from random guesses with the bonds half made, and by drawing the free molecules together, and followed each saddle down on both sides. Isomers of one complex are taken to interconvert freely.", "structures": "The lowest few forms of each molecule and the lowest path's saddles were relaxed in ωB97X-D3(BJ), in def2-TZVP with def2-SVP on C and H. So were that path's intermediates, and the reactants' complex and the deepest one where the potential binds them by over 34 kJ/mol, in one whole spin. That functional also gave the harmonic vibrations (by finite differences), the dipoles, the Mayer bond orders and the Hirshfeld charges, whose free atoms are spherical, spin-restricted Hartree–Fock ones.", "energies": "Single points on those structures in def2-TZVPD, with no counterpoise correction. ωB97M-V is the main method, and each molecule has the spin that is lowest in it. Open shells are unrestricted, and so is a singlet saddle, pair's complex or molecule with a partly filled d shell, where ωB97X-D3(BJ) finds that lower. Those states were tested for stability only in that functional, from which the others start. The d⁰ molecules of Cr, Ru and Os were tested too, unless a doubt says otherwise, but are taken as open shells only where all four functionals prefer that by 8 kJ/mol or more, since exact exchange favours it. Other singlet molecules are restricted and untested. r²SCAN has no exact exchange, and usually puts barriers too low. Spin–orbit coupling is left out, but for the levels of free O, OH and halogen atoms, which are from separate first-order PBE0 runs in our DFT code.", "CCSD(T)": "On restricted Hartree–Fock orbitals with a frozen core, in def2-TZVPP, plus MP2's change on going to def2-QZVPP. It isn't extrapolated to a complete basis. Transition metals' outer s and p shells, and the d shells of Ga to Br and In to I, are correlated in these valence bases with no counterpoise correction, which overbinds their saddles and complexes (by up to 26 kJ/mol, or 39%, in a few tests in MP2).", "thermal_terms": "Ideal gases at 1 bar, of rigid rotors with unscaled harmonic vibrations, each in one conformer. The entropy of modes under about 100 cm⁻¹ is damped by Grimme's formula. All the methods share these terms.", "rates": "Transition-state theory from the free reactants over each saddle, with Eckart's tunnelling. That is in series with their meeting, as hard spheres 5 Å across, and with the products' parting, by detailed balance with such a meeting (or for a single product, with its falling apart at kT/h). They're forward rates, in the limit of high pressure, with any complex in a steady state. An error of 10 kJ/mol changes one eightfold at 300 °C. The shared entropies' error can be tenfold too, and isn't in the spread."}, "known_errors": ["Against measurements on small molecules, ωB97M-V missed three of our five marks. Its reaction enthalpies are off by 7 kJ/mol on average (8%) in 27 cases with no transition metal, which passed, and by 20 (24%) in 14 with one, which missed. Its 16 rates of abstraction are off threefold on average, which passed. Its 12 other rates are off twentyfold, and their changes between like cases by 106%, which missed. The worst are its only two of transition metals: Ti(NMe2)4 with NH3 is ten million times too slow, for no known reason, and Fe(CO)4 with H2, which changes spin, 20,000 times too fast. Its 20 activation energies are off by 7 kJ/mol (42%), which missed. In that order CCSD(T), which lacks that Ti case, is off by 6%, 16%, elevenfold, eightfold and 21%. Four more cases have no calculated rate. Nearly all the rates are of silanes and germanes, and none is of Mo, W, Ru, Rh or Ir, nor of an exchange between centres, a silylation, an addition to an oxo or a transfer of O.", "In 47 random cases with a rate, most of them small, a separate search from other random starts gave one over ten times higher in 1 (2%), by 300,000 times, and over ten times lower in 2.", "DFT refines only the potential's lowest saddle for a stage, unless that fails. ", "No site's model was checked against a measurement on a surface. So a small difference between two sites may be chance."], "molecules": {"HfCpCl3": {"spin": "singlet", "reacting_bonds": ["Hf–Cl 2.35 Å, order 1.10"], "charges_e": ["Hf +0.56"], "dipole_D": 4.32, "symmetry_number": 1}, "SiF(OSiH3)3": {"spin": "singlet", "reacting_bonds": ["Si–F 1.58 Å, order 1.22"], "charges_e": ["Si +0.63"], "dipole_D": 2.32, "symmetry_number": 3}, "HfCpCl2F": {"spin": "singlet", "reacting_bonds": ["Hf–F 1.91 Å, order 1.02"], "charges_e": ["Hf +0.64"], "dipole_D": 4.11, "symmetry_number": 1}, "SiCl(OSiH3)3": {"spin": "singlet", "reacting_bonds": ["Si–Cl 2.06 Å, order 1.12"], "charges_e": ["Si +0.57"], "dipole_D": 0.12, "symmetry_number": 3}}, "reaction_enthalpy_at_298_K_kJ_mol": {"ωB97M-V": 33.4, "PW6B95-D3(BJ)": 38.5, "PBE0-D3(BJ)": 34.7, "r²SCAN-D4": 32.4, "CCSD(T)": 40.3, "range": "7.9 kJ/mol, 22% of their mean size", "signs": "agree"}, "of_which_zero_point_kJ_mol": -2.4, "reaction_entropy_at_298_K_J_mol_K": 6.7, "ωB97M-V_reaction_free_energy_at_1_bar_kJ_mol": {"100 °C": 31.1, "200 °C": 30.9, "300 °C": 30.7, "400 °C": 30.5}, "paths": [{"whole_spin": "singlet", "tries": 200, "path": "The lowest found. A lower one may exist.", "stages": [{"saddle_between": "the reactants' complex and the products' complex, by descents on the potential, whose saddle is like this one", "imaginary_mode_cm-1": "84i", "enthalpy_over_the_free_reactants_at_298_K_kJ_mol": {"ωB97M-V": 42.9, "PW6B95-D3(BJ)": 35.5, "PBE0-D3(BJ)": 54.6, "r²SCAN-D4": 56.4, "range": "20.9 kJ/mol, 44% of their mean size", "signs": "agree"}, "of_which_zero_point_kJ_mol": 6.8, "entropy_at_298_K_J_mol_K": -252.3, "parting": ["Hf–Cl 2.67 Å, order 0.48", "Si–F 1.74 Å, order 0.78"], "forming": ["Hf–F 2.23 Å, order 0.35", "Si–Cl 2.35 Å, order 0.63"], "other_bonds_between_the_two": ["Hf–O 2.31 Å, order 0.29"], "charge_on_the_first_reactants_atoms_e": 0.05, "structure_Å": "Hf 0.00 0.00 0.00; C -1.50 -1.77 0.85; H -1.53 -1.91 1.93; C -2.33 -0.88 0.11; H -3.09 -0.22 0.53; C -1.95 -0.95 -1.25; H -2.37 -0.36 -2.06; C -0.88 -1.88 -1.36; H -0.35 -2.13 -2.27; C -0.62 -2.39 -0.06; H 0.17 -3.11 0.19; Cl -0.92 1.37 1.73; Cl -0.08 1.52 -1.84; Cl 2.22 -1.08 -1.01; F 1.44 -0.87 1.46; Si 2.85 0.04 0.96; O 1.84 1.29 0.55; Si 2.17 2.90 0.19; H 2.75 2.98 -1.17; H 0.92 3.67 0.32; H 3.18 3.33 1.18; O 3.36 0.02 2.50; Si 4.85 0.40 3.12; H 4.73 0.31 4.60; H 5.24 1.78 2.74; H 5.88 -0.56 2.65; O 4.30 0.33 0.26; Si 5.10 0.29 -1.18; H 6.40 0.96 -0.94; H 4.35 1.01 -2.23; H 5.34 -1.12 -1.59"}], "lowest_complexes_found": [{"what": "the reactants' complex", "enthalpy_over_the_free_reactants_at_298_K_kJ_mol": {"ωB97M-V": -33.4, "PW6B95-D3(BJ)": -38.6, "PBE0-D3(BJ)": -23.2, "r²SCAN-D4": -23.4, "range": "15.4 kJ/mol, 52% of their mean size", "signs": "agree"}, "entropy_at_298_K_J_mol_K": -203.2, "parting": ["Hf–Cl 2.41 Å, order 0.95", "Si–F 1.64 Å, order 0.91"], "forming": ["Hf–F 2.43 Å, order 0.15", "Si–Cl 3.50 Å, order 0.03"], "charge_on_the_first_reactants_atoms_e": -0.02}]}], "rates": {"°C": [100, 200, 300, 400], "log10_rate_constant_cm3_per_molecule_and_s": {"ωB97M-V": [-25.5, -23.9, -22.9, -22.1], "PW6B95-D3(BJ)": [-24.5, -23.1, -22.2, -21.5], "PBE0-D3(BJ)": [-27.1, -25.2, -23.9, -23.0], "r²SCAN-D4": [-27.4, -25.4, -24.1, -23.1], "range": [2.9, 2.3, 1.9, 1.6]}, "ωB97M-V_log10_chance_per_collision": [-15.8, -14.3, -13.3, -12.5], "ωB97M-V_limited_at_300_°C_by": "a saddle", "ωB97M-V_tunnelling_factor_at_the_highest_saddle": [1.0, 1.0, 1.0, 1.0]}, "doubts": ["Some of these results are doubtful; see the notes after them."], "notes_on_the_results": {"doubts": ["The highest saddle is also held by another of the model's groups (Hf–O 2.31 Å, order 0.29). Unless that is a neighbouring group of the site itself, a surface may not offer it, so the saddle may lie too low."]}, "run_times": ["search over shapes, conformers and spins, with the learned potential OrbMol-v2, 4 runs (14 to 17 atoms): 42 to 55 s each on 4 vCPUs (AMD EPYC, Intel Xeon).", "ωB97X-D3(BJ) relaxations and vibrations, and single points in four functionals, in PySCF, 2 runs (14 atoms): 955 to 1,043 s each on 8 vCPUs (AMD EPYC).", "ωB97X-D3(BJ) relaxations and vibrations, and single points in four functionals, in PySCF, 2 runs (17 atoms): 846 to 857 s each on 16 vCPUs (AMD EPYC).", "search for a reaction's path, with the learned potential OrbMol-v2, 2 runs (31 atoms): 1,592 to 1,927 s each on 16 vCPUs (AMD EPYC).", "ωB97X-D3(BJ) saddle search and vibrations, and single points in four functionals, in PySCF (31 atoms): 7,058 s on 32 vCPUs (AMD EPYC).", "ωB97X-D3(BJ) relaxation of a complex, its vibrations, and single points in four functionals, in PySCF (31 atoms): 10,162 s on 32 vCPUs (Intel Xeon).", "CCSD(T) in a triple-zeta basis, and MP2 in that and a quadruple-zeta one, in PySCF, 4 runs (14 to 17 atoms): 2,468 to 5,719 s each on 32 vCPUs (AMD EPYC)."]}